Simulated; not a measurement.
{"film": "amorphous In–Ga oxide (In:Ga = 1:2)", "defect": "one added F", "series": "Added F atoms in amorphous In–Ga oxide (In:Ga = 1:2), from site to site", "method": "Plane-wave PAW DFT in our DFT code, at the one k-point (¼, ¼, ¼) and at the film's own fixed lattice. r²SCAN found the structures, with the middle of a smooth cutoff at 330 eV in the searches and then at 540 eV. HSE06, DD-PBE0 and HISS are single points at those structures, at 510 eV. DD-PBE0 has 1/ε∞ = 0.284 of exact exchange, by the film's calculated ε∞, and HISS is a double range-separated hybrid. An even number of electrons was relaxed without spin, and then tested for a lower magnetic state in r²SCAN, but not in the hybrids. \"HSE06, relaxed\" is no single point, but has each structure converged again in HSE06. At each charge DFT relaxed starting structures about the site. Where a first round of those gave a form of the wanted sort, with an even number of electrons, a learned potential proposed more. The lowest form of that sort was taken, which needn't be the lowest in the cell. Where hops were searched, it then settled, step by step, into any lower minimum that it reaches with its charge kept, either over less than 0.2 eV or, if that minimum is no hop away, by a way no higher than its lowest hop. The film wasn't annealed about it. Only the ion F⁻ was searched, between the film's atoms or in the place of an O that it pushes out. The first starts lay within about 3.5 Å of the chosen O, and were followed wherever they relaxed to. A hop moves the defect by over 1.5 Å, or changes which anions are bonded to each other. It keeps its charge all the way, and in r²SCAN has a barrier back of at least 0.15 eV. Ways on which the charge leaves for a band weren't aimed at, and don't count. A move of under 2.5 Å counts only if the ion both loses a metal and gains one. Changing places with an O was hardly searched. A hop may only cross the void that it's in, and leaving that can take several times as much, so the lowest doesn't show how mobile it is. A hop's barrier is r²SCAN's highest saddle over the start, with no zero-point energy or correction for images. Where it has several, those within 0.1 eV of that one were tested too, and some lower ones, as where its prefactor is large. Its rate adds the waiting time over any of them that lengthens the wait by a quarter or more in some method. An untested one may still be the slowest. A rate is along that one way, and counts no time in any minimum but the start. A hop's end may fall further. A single hop may be undone, so these aren't the activation energies of diffusion. Climbing-image nudged elastic bands (NEBs) ran towards the likeliest neighbouring minima. A saddle was sought at each hump, and any that converged was relaxed down both sides, until saddles, or NEBs with no hump, joined the two ends, or a few rounds had run. The lowest hops found are given, with each sort of end in turn. Rates are from harmonic transition-state theory with quantum modes and no thermal expansion, times Skodje and Truhlar's tunnelling factor for a parabolic barrier. A prefactor is one saddle's rate divided by exp(−barrier/kT), so it includes the zero-point energy, which the barrier leaves out. Every method's rate has r²SCAN's prefactor, in which any other mode within 15 cm⁻¹ of zero counts as 15. The modes are the whole cell's, at the lower cutoff. Structures and charges are r²SCAN's. A way that was still unjoined after a few rounds of NEBs was dropped, unless those put it under every joined hop, in which case more were run. In, Ga and Zn count as bonded to O, F or N within 2.65, 2.35 and 2.5 Å, and to Cl within 0.35 more. Two anions are bonded within 2.1 Å, or 2.3 with Cl. A metal's count of O leaves out an added O₂. Its bond to O is broken or made if it passes that length by 0.15 Å on both sides.", "film's_making": "The film is modelled by 8 cubic, periodic and stoichiometric cells of 180 atoms, with no surface and no hydrogen of their own. A learned potential cooled each from a melt, at 10 K/ps from 1,900 to 700 K, at no pressure. r²SCAN relaxed the cells to zero pressure, though a cube keeps a shear stress of about 1 GPa, and aged them: it put a vacancy (neutral, and +2) or a proton at each O, or a hydride beside each metal atom, relaxed, undid that and relaxed again, and kept any form that was over 0.04 eV lower with no O–O or metal–metal bond. A wider search can still find lower ones. A sputtered or ALD film isn't made so, and its structure may differ.", "known_errors": "At 14 sites of seven such defects in two compositions, r²SCAN's search was repeated with about twice the starts and paths. Two, of F and Cl in an O's place, found lower starts and hadn't ended. Of the others' 14 lowest barriers, eight stayed within 0.05 eV, and six fell, by 3 to 23%, so a lower hop is often missed. Converged again in cells four times as large, in r²SCAN at the lower cutoff, 13 barriers moved by 0.06 eV (root mean square; 4% of their mean), and one of them by about 20%. Another, which moves 26 atoms, didn't converge there. At the same structures, 94 r²SCAN barriers, none of them O₂'s, differed in VASP by 0.05 eV (root mean square; 4% of their mean), and the oxide ion's by 9%. Against the RPA at the same structures, 131 barriers of F, Cl, N₂ and the oxide ion differed by 8% in r²SCAN, 4% in HSE06, 5% in DD-PBE0 and 14% in HISS (root mean squares, over their mean of 1.3 eV). These defects' prefactors weren't tested, and nor was the harmonic approximation.", "lab_check": "We know of no measured barrier or rate that is surely this defect's, so these values are unchecked.", "cell": {"atoms": "In24 Ga48 O108", "side_Å": 13.04, "film's_density_g/cm³": 5.82}, "site": "cell 5, site 73, an O that was chosen at random, apart from its cell's others", "charges": [{"charge": "−1", "start": {"it_is": "a fluoride ion", "its_anions": [{"atom": "F", "its_metals_(and_how_many_O_each_has)": "Ga at 1.92 Å (4 O), In at 2.14 Å (5 O)", "Bader_charge_e": -0.79}]}, "search": "21 relaxations at neighbouring places, 28 NEBs and 26 saddles, some of which may be the same", "hops": [{"hop": "F moves to another place", "its_move_Å": 3.31, "its_metals": {"kept": "none", "lost": "InGa", "gained": "In3"}, "saddles_on_the_way": 2, "film's_change": {"furthest_move": "F by 3.31 Å", "move_over_0.5_Å": "1 F, 3 O and 2 In", "bonds_broken": "4 In–O and 1 Ga–O", "bonds_made": "3 In–O and 1 Ga–O"}, "saddle": {"its_unstable_mode_moves_most": "F", "its_anions": [{"atom": "F", "its_metals_(and_how_many_O_each_has)": "In at 2.20 Å (5 O), In at 2.44 Å (5 O)", "Bader_charge_e": -0.82}], "atoms_within_3.5_Å_of_the_moving_F_xyz": "F 0.00 0.00 0.00; In -1.75 -1.27 -0.40; In -0.67 2.30 -0.43; O 2.40 0.36 0.52; O -2.22 0.93 -0.71; Ga 1.95 -1.47 0.94; In 2.11 0.24 -1.61; O -0.50 -1.74 -1.98; O -1.02 -2.09 1.42; O 0.32 2.40 1.47; O 1.95 -1.92 -0.82; O 0.97 2.12 -1.75; Ga 2.09 1.80 1.64; O -2.14 0.42 2.52; Ga -0.99 1.94 2.72", "imaginary_wavenumber_cm⁻¹": 84}, "end": {"it_is": "a fluoride ion", "its_anions": [{"atom": "F", "its_metals_(and_how_many_O_each_has)": "In at 2.15 Å (5 O), In at 2.35 Å (5 O), In at 2.36 Å (5 O)", "Bader_charge_e": -0.81}]}, "end_over_the_start_eV": {"r²SCAN": 0.78, "HSE06": 0.8, "DD-PBE0": 0.82, "HISS": 0.81, "HSE06, relaxed": 0.77}, "barrier_eV": {"r²SCAN": 1.27, "HSE06": 1.37, "DD-PBE0": 1.42, "HISS": 1.55, "HSE06, relaxed": 1.36}, "barrier's_range_across_methods": {"eV": 0.28, "percent_of_their_mean": 20}, "zero-point_change_eV": -0.05, "rates": {"100 °C": {"prefactor_THz": 49.0, "log10_of_the_rate_per_second": {"r²SCAN": -3.5, "HSE06": -4.8, "DD-PBE0": -5.4, "HISS": -7.3, "HSE06, relaxed": -4.7}, "range_in_decades": 3.8}, "250 °C": {"prefactor_THz": 42.0, "log10_of_the_rate_per_second": {"r²SCAN": 1.4, "HSE06": 0.4, "DD-PBE0": 0.0, "HISS": -1.3, "HSE06, relaxed": 0.5}, "range_in_decades": 2.7}, "400 °C": {"prefactor_THz": 39.0, "log10_of_the_rate_per_second": {"r²SCAN": 4.1, "HSE06": 3.3, "DD-PBE0": 3.0, "HISS": 2.0, "HSE06, relaxed": 3.4}, "range_in_decades": 2.1}}}, {"hop": "F moves to another place", "its_move_Å": 2.92, "its_metals": {"kept": "In", "lost": "Ga", "gained": "Ga"}, "saddles_on_the_way": 1, "film's_change": {"furthest_move": "F by 2.92 Å", "move_over_0.5_Å": "1 F and 4 O", "bonds_broken": "3 In–O and 1 Ga–O", "bonds_made": "3 In–O and 1 Ga–O"}, "saddle": {"its_unstable_mode_moves_most": "F", "its_anions": [{"atom": "F", "its_metals_(and_how_many_O_each_has)": "Ga at 2.02 Å (5 O), In at 2.07 Å (5 O)", "Bader_charge_e": -0.8}], "atoms_within_3.5_Å_of_the_moving_F_xyz": "F 0.00 0.00 0.00; Ga 0.00 -1.34 -1.51; In -0.48 1.67 1.11; O 0.06 0.31 -2.49; O -2.02 0.26 1.50; O 1.94 -0.85 -1.40; O 1.66 1.19 1.63; O -1.80 -1.72 -1.04; Ga 1.96 0.96 -1.80; O 0.67 -2.79 -0.24; Ga -2.72 -1.02 0.44; Ga 2.39 -2.10 -0.19", "imaginary_wavenumber_cm⁻¹": 88}, "end": {"it_is": "a fluoride ion", "its_anions": [{"atom": "F", "its_metals_(and_how_many_O_each_has)": "Ga at 2.02 Å (4 O), In at 2.25 Å (5 O)", "Bader_charge_e": -0.81}]}, "end_over_the_start_eV": {"r²SCAN": 0.92, "HSE06": 1.02, "DD-PBE0": 1.06, "HISS": 1.19, "HSE06, relaxed": 0.98}, "barrier_eV": {"r²SCAN": 1.57, "HSE06": 1.65, "DD-PBE0": 1.68, "HISS": 1.78, "HSE06, relaxed": 1.63}, "barrier's_range_across_methods": {"eV": 0.21, "percent_of_their_mean": 13}, "zero-point_change_eV": -0.02, "rates": {"100 °C": {"prefactor_THz": 76.0, "log10_of_the_rate_per_second": {"r²SCAN": -7.3, "HSE06": -8.5, "DD-PBE0": -8.8, "HISS": -10.1, "HSE06, relaxed": -8.1}, "range_in_decades": 2.8}, "250 °C": {"prefactor_THz": 76.0, "log10_of_the_rate_per_second": {"r²SCAN": -1.2, "HSE06": -2.1, "DD-PBE0": -2.3, "HISS": -3.2, "HSE06, relaxed": -1.8}, "range_in_decades": 2.0}, "400 °C": {"prefactor_THz": 76.0, "log10_of_the_rate_per_second": {"r²SCAN": 2.1, "HSE06": 1.5, "DD-PBE0": 1.3, "HISS": 0.6, "HSE06, relaxed": 1.7}, "range_in_decades": 1.6}}}], "barriers_of_the_other_hops_that_were_found,_in_r²SCAN_at_the_lower_cutoff_eV": [1.67, 1.7, 1.7, 1.81, 1.91]}], "note_on_the_runs": "A run of rough relaxations has up to four, with the time of all and the steps of the longest.", "run_times": ["rough r²SCAN relaxations of a search, in our DFT code, 6 runs (181 atoms): 144 to 961 s each on 4 vCPUs (AMD EPYC, AMD EPYC 9755).", "rough r²SCAN bands, with their saddles and descents, in our DFT code, 28 runs (181 atoms): 639 to 6,478 s each on 4 vCPUs (AMD EPYC, AMD EPYC 9755, Intel Xeon).", "r²SCAN saddle search and single point, in our DFT code, 2 runs (181 atoms): 306 to 307 s each on 8 vCPUs (Intel Xeon).", "single points in HSE06, DD-PBE0, HISS, with the search for lower states, in our DFT code, 4 runs (181 atoms): 40 to 42 s each on one H100.", "HSE06 saddle search and single point, in our DFT code, 2 runs (181 atoms): 29 s each on one H100.", "r²SCAN relaxation and single point, in our DFT code, 2 runs (181 atoms): 258 to 264 s each on 8 vCPUs (AMD EPYC 9755, Intel Xeon).", "HSE06 relaxation and single point, in our DFT code, 2 runs (181 atoms): 23 to 24 s each on one H100.", "the whole cell's rough r²SCAN force constants, by finite differences, in our DFT code, 3 runs (181 atoms): 226 to 228 s each on one H100."]}